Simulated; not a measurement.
{"film": "amorphous In–Zn oxide (In:Zn = 2:1)", "defect": "an added O₂ molecule", "series": "O₂ molecules in amorphous In–Zn oxide (In:Zn = 2:1), from site to site", "method": "Plane-wave PAW DFT in our DFT code, at the one k-point (¼, ¼, ¼) and at the film's own fixed lattice. r²SCAN found the structures, with the middle of a smooth cutoff at 330 eV in the searches and then at 540 eV. HSE06, DD-PBE0 and HISS are single points at those structures, at 510 eV. DD-PBE0 has 1/ε∞ = 0.246 of exact exchange, by the film's calculated ε∞, and HISS is a double range-separated hybrid. An even number of electrons was relaxed without spin, and then tested for a lower magnetic state in r²SCAN, but not in the hybrids. \"HSE06, relaxed\" is no single point, but has each structure converged again in HSE06. At each charge DFT relaxed starting structures about the site. Where a first round of those gave a form of the wanted sort, with an even number of electrons, a learned potential proposed more. The lowest form of that sort was taken, which needn't be the lowest in the cell. Where hops were searched, it then settled, step by step, into any lower minimum that it reaches with its charge kept, either over less than 0.2 eV or, if that minimum is no hop away, by a way no higher than its lowest hop. The film wasn't annealed about it. The two added O stay bonded: as a molecule at 0, a superoxide at −1 and a peroxide at −2. Unlike other even forms, the molecule was relaxed with spin, as a triplet, and has to keep at least 1.4 of its spin of 2 on its own atoms. Two separate added O may lie lower, and so may the charge −4, as two oxide ions. The first starts lay within about 3.5 Å of the chosen O, and were followed wherever they relaxed to. No dispersion correction was added, which would lower a molecule's energy in the film. Its turning and rattling are treated as harmonic vibrations, which is crude in a wide void. A hop moves the defect by over 1.5 Å, or changes which anions are bonded to each other. It keeps its charge all the way, and in r²SCAN has a barrier back of at least 0.15 eV. Ways on which the charge leaves for a band weren't aimed at, and don't count. A hop may only cross the void that it's in, and leaving that can take several times as much, so the lowest doesn't show how mobile it is. It starts beside its cell's widest void, so the barriers to leaving that are probably higher than those between narrower places. Only the triplet's moves to other voids were aimed at, and at most sites only to those in which the molecule has at least 1.6 of its spin. That shuts out narrow voids, and any where it shares its spin with the film's O. A way counts if it keeps 1.4 at every minimum, though it may have less at a saddle. Splitting, or bonding to the film's O as a singlet, may be easier. A hop's barrier is r²SCAN's highest saddle over the start, with no zero-point energy or correction for images. Where it has several, those within 0.1 eV of that one were tested too, and some lower ones, as where its prefactor is large. Its rate adds the waiting time over any of them that lengthens the wait by a quarter or more in some method. An untested one may still be the slowest. A rate is along that one way, and counts no time in any minimum but the start. A hop's end may fall further. A single hop may be undone, so these aren't the activation energies of diffusion. Climbing-image nudged elastic bands (NEBs) ran towards the likeliest neighbouring minima. A saddle was sought at each hump, and any that converged was relaxed down both sides, until saddles, or NEBs with no hump, joined the two ends, or a few rounds had run. The lowest hops found are given, with each sort of end in turn. Rates are from harmonic transition-state theory with quantum modes and no thermal expansion, times Skodje and Truhlar's tunnelling factor for a parabolic barrier. A prefactor is one saddle's rate divided by exp(−barrier/kT), so it includes the zero-point energy, which the barrier leaves out. Every method's rate has r²SCAN's prefactor, in which any other mode within 15 cm⁻¹ of zero counts as 15. The modes are the whole cell's, at the lower cutoff. Structures and charges are r²SCAN's. A way that was still unjoined after a few rounds of NEBs was dropped, unless those put it under every joined hop, in which case more were run. In, Ga and Zn count as bonded to O, F or N within 2.65, 2.35 and 2.5 Å, and to Cl within 0.35 more. Two anions are bonded within 2.1 Å, or 2.3 with Cl. A metal's count of O leaves out an added O₂. Its bond to O is broken or made if it passes that length by 0.15 Å on both sides.", "film's_making": "The film is modelled by 8 cubic, periodic and stoichiometric cells of 168 atoms, with no surface and no hydrogen of their own. A learned potential cooled each from a melt, at 30 K/ps from 1,900 to 700 K, at no pressure. Most compositions were cooled more slowly, but those like this one then tend to crystallise. r²SCAN relaxed the cells to zero pressure, though a cube keeps a shear stress of about 1 GPa, and aged them: it put a vacancy (neutral, and +2) or a proton at each O, or a hydride beside each metal atom, relaxed, undid that and relaxed again, and kept any form that was over 0.04 eV lower with no O–O or metal–metal bond. A wider search can still find lower ones. A sputtered or ALD film isn't made so, and its structure may differ.", "known_errors": "At 14 sites of seven such defects in two compositions, r²SCAN's search was repeated with about twice the starts and paths. Two, of F and Cl in an O's place, found lower starts and hadn't ended. Of the others' 14 lowest barriers, eight stayed within 0.05 eV, and six fell, by 3 to 23%, so a lower hop is often missed. Converged again in cells four times as large, in r²SCAN at the lower cutoff, 13 barriers moved by 0.06 eV (root mean square; 4% of their mean), and one of them by about 20%. Another, which moves 26 atoms, didn't converge there. At the same structures, 94 r²SCAN barriers, none of them O₂'s, differed in VASP by 0.05 eV (root mean square; 4% of their mean), and the oxide ion's by 9%. Against the RPA at the same structures, 131 barriers of F, Cl, N₂ and the oxide ion differed by 8% in r²SCAN, 4% in HSE06, 5% in DD-PBE0 and 14% in HISS (root mean squares, over their mean of 1.3 eV). These defects' prefactors weren't tested, and nor was the harmonic approximation.", "lab_check": "We know of no measured barrier or rate that is surely this defect's, so these values are unchecked.", "cell": {"atoms": "In48 Zn24 O96", "side_Å": 13.03, "film's_density_g/cm³": 6.48}, "site": "cell 3, site 95, an O that was chosen beside its cell's widest void", "charges": [{"charge": "0", "start": {"it_is": "a triplet O₂ molecule", "bonds": ["O–O at 1.222 Å"], "its_anions": [{"atom": "O", "its_metals_(and_how_many_O_each_has)": "Zn at 2.33 Å (4 O)", "Bader_charge_e": -0.12, "spin": 0.85}, {"atom": "O", "its_metals_(and_how_many_O_each_has)": "Zn at 2.35 Å (4 O)", "Bader_charge_e": -0.1, "spin": 0.85}]}, "other_charges'_lowest_forms,_with_electrons_at_the_conduction_edge": {"−1": {"away_Å": 5.2, "over_this_start,_with_that_move_but_no_barrier_eV": {"r²SCAN": -0.64, "HSE06": -0.85, "DD-PBE0": -1.15, "HISS": -1.33, "HSE06, relaxed": -0.84}}, "−2": {"away_Å": 5.2, "over_this_start,_with_that_move_but_no_barrier_eV": {"r²SCAN": -1.07, "HSE06": -1.43, "DD-PBE0": -2.01, "HISS": -2.34, "HSE06, relaxed": -1.44}}}, "search": "12 relaxations at neighbouring places, 6 NEBs and 3 saddles, some of which may be the same", "hops": "None with a converged saddle, and its charge and spin kept all the way, was found within about 3.5 eV, which doesn't show that there is none.", "notes": ["In r²SCAN, HSE06, DD-PBE0, HISS and relaxed HSE06, another charge's lowest form lies under this one, so it may sooner change its charge in a film that has free electrons. Doing so in place may take more."]}], "note_on_the_runs": "A run of rough relaxations has up to four, with the time of all and the steps of the longest.", "run_times": ["rough r²SCAN relaxations of a search, in our DFT code, 3 runs (170 atoms): 1,061 to 1,377 s each on 8 vCPUs (AMD EPYC, Intel Xeon).", "rough r²SCAN bands, with their saddles and descents, in our DFT code, 6 runs (170 atoms): 389 to 12,820 s each on 8 vCPUs (AMD EPYC, Intel Xeon)."]}